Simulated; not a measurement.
{"series": "The size of Ge on a site of N in crystals with a gap, at the charge +1", "what_changes": "the host", "about": "These values are gathered from the members' own records, and the series may have further members that aren't given here. A pair of members is compared in the methods that have both. The methods disagree on it if two put it in opposite orders, each by more than any stated margin, and it's otherwise too close to tell if one is within that margin. Signs are counted likewise. A percentage is null where the mean size is within the margin. Agreement between methods doesn't show that they're right.", "quantities": [{"quantity": "the relaxation volume with the Fermi level tied to the conduction band's edge, in Å³", "methods_and_checks": ["Plane-wave PAW DFT, from supercells' stresses, with each method on its own lattice. Against measurements, and as a share of their mean size, HSE06 missed the volumes of 12 dopants in Si, Ge, GaAs and diamond by 20% on average, the pressure shifts of 16 levels in Si, Ge, GaAs and InP by 19%, and the traceless dipoles of 6 defects in Si and diamond by 26%, with every clear sign right. Most of those levels' shifts are largely the band's own. No other host was checked, and so no oxide or nitride."], "members": [{"member": "wurtzite AlN", "HSE06": 24.1, "DD-r²SCAN": 23.9, "r²SCAN": 24.0}, {"member": "wurtzite GaN", "HSE06": 24.1, "DD-r²SCAN": 23.6, "r²SCAN": 23.7}, {"member": "β-Si3N4", "HSE06": 18.7, "DD-r²SCAN": 18.5, "r²SCAN": 18.8}], "agreement": {"margin": 0.7, "all methods": {"on_each_member's_sign": {"agree": 3, "disagree": 0}, "on_each_pair's_order": {"agree": 2, "disagree": 0, "too_close_to_tell": 1}}, "DD-r²SCAN against HSE06": {"on_each_member's_sign": {"agree": 3, "disagree": 0}, "on_each_pair's_order": {"agree": 2, "disagree": 0, "too_close_to_tell": 1}, "mean_difference": -0.3, "mean_absolute_difference_as_percent_of_the_mean_size": 1.3, "mean_absolute_difference_in_changes_between_members_as_percent_of_their_mean_size": 5.6}, "r²SCAN against HSE06": {"on_each_member's_sign": {"agree": 3, "disagree": 0}, "on_each_pair's_order": {"agree": 2, "disagree": 0, "too_close_to_tell": 1}, "mean_difference": -0.133, "mean_absolute_difference_as_percent_of_the_mean_size": 0.9, "mean_absolute_difference_in_changes_between_members_as_percent_of_their_mean_size": 9.3}}}]}